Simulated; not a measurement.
{"reaction": "InHCl2 + H2 → InH2Cl + HCl", "what": "Hydrogenolysis in the gas: one H of H2 takes the place of Cl on In, and that leaves with the other.", "about": "One reaction of two uncharged molecules in the gas. The first is a precursor for atomic layer or chemical vapour deposition, a fragment of one or the product of its earlier exchanges, and the other a co-reactant, etchant, by-product or radical that it may meet. Such reactions run where doses overlap, and are only analogues of those on a surface. The reaction was listed by rule, so the same pair may react faster in another way, and its molecules may never have been made. Each is taken as a monomer, though some, such as BH3 and many of Al's, dimerise. Formulas show which atoms are joined, and no multiple bonds.", "method": {"program": "PySCF 2.15.1, in Gaussian basis sets with density fitting. Elements beyond Kr have scalar-relativistic core potentials, and lighter ones no relativity.", "search": "The learned potential OrbMol-v2 searched each molecule's shapes, conformers and spins. It sought the path from random guesses with the bonds half made, and by drawing the free molecules together, and followed each saddle down on both sides. Isomers of one complex are taken to interconvert freely.", "structures": "The lowest few forms of each molecule and the lowest path's saddles were relaxed in ωB97X-D3(BJ), in def2-TZVP with def2-SVP on C and H. So were that path's intermediates, and the reactants' complex and the deepest one where the potential binds them by over 34 kJ/mol, in one whole spin. That functional also gave the harmonic vibrations (by finite differences), the dipoles, the Mayer bond orders and the Hirshfeld charges, whose free atoms are spherical, spin-restricted Hartree–Fock ones.", "energies": "Single points on those structures in def2-TZVPD, with no counterpoise correction. ωB97M-V is the main method, and each molecule has the spin that is lowest in it. Open shells are unrestricted, and so is a singlet saddle, pair's complex or molecule with a partly filled d shell, where ωB97X-D3(BJ) finds that lower. Those states were tested for stability only in that functional, from which the others start. The d⁰ molecules of Cr, Ru and Os were tested too, unless a doubt says otherwise, but are taken as open shells only where all four functionals prefer that by 8 kJ/mol or more, since exact exchange favours it. Other singlet molecules are restricted and untested. r²SCAN has no exact exchange, and usually puts barriers too low. Spin–orbit coupling is left out, but for the levels of free O, OH and halogen atoms, which are from separate first-order PBE0 runs in our DFT code.", "CCSD(T)": "On restricted Hartree–Fock orbitals with a frozen core, in def2-TZVPP, plus MP2's change on going to def2-QZVPP. It isn't extrapolated to a complete basis. Transition metals' outer s and p shells, and the d shells of Ga to Br and In to I, are correlated in these valence bases with no counterpoise correction, which overbinds their saddles and complexes (by up to 26 kJ/mol, or 39%, in a few tests in MP2).", "thermal_terms": "Ideal gases at 1 bar, of rigid rotors with unscaled harmonic vibrations, each in one conformer. The entropy of modes under about 100 cm⁻¹ is damped by Grimme's formula. All the methods share these terms.", "rates": "Transition-state theory from the free reactants over each saddle, with Eckart's tunnelling. That is in series with their meeting, as hard spheres 5 Å across, and with the products' parting, by detailed balance with such a meeting (or for a single product, with its falling apart at kT/h). They're forward rates, in the limit of high pressure, with any complex in a steady state. An error of 10 kJ/mol changes one eightfold at 300 °C. The shared entropies' error can be tenfold too, and isn't in the spread."}, "known_errors": ["Against measurements on small molecules, ωB97M-V missed three of our five marks. Its reaction enthalpies are off by 7 kJ/mol on average (8%) in 27 cases with no transition metal, which passed, and by 20 (24%) in 14 with one, which missed. Its 16 rates of abstraction are off threefold on average, which passed. Its 12 other rates are off twentyfold, and their changes between like cases by 106%, which missed. The worst are its only two of transition metals: Ti(NMe2)4 with NH3 is ten million times too slow, for no known reason, and Fe(CO)4 with H2, which changes spin, 20,000 times too fast. Its 20 activation energies are off by 7 kJ/mol (42%), which missed. In that order CCSD(T), which lacks that Ti case, is off by 6%, 16%, elevenfold, eightfold and 21%. Four more cases have no calculated rate. Nearly all the rates are of silanes and germanes, and none is of Mo, W, Ru, Rh or Ir, nor of an exchange between centres, a silylation, an addition to an oxo or a transfer of O.", "In 47 random cases with a rate, most of them small, a separate search from other random starts gave one over ten times higher in 1 (2%), by 300,000 times, and over ten times lower in 2.", "DFT refines only the potential's lowest saddle for a stage, unless that fails. "], "molecules": {"InHCl2": {"spin": "singlet", "reacting_bonds": ["In–Cl 2.30 Å, order 1.02"], "charges_e": ["In +0.62"], "dipole_D": 2.61, "symmetry_number": 2}, "H2": {"spin": "singlet", "reacting_bonds": ["H–H 0.76 Å, order 1.00"], "dipole_D": 0.0, "symmetry_number": 2}, "InH2Cl": {"spin": "singlet", "reacting_bonds": ["In–H 1.70 Å, order 0.95"], "charges_e": ["In +0.55"], "dipole_D": 2.86, "symmetry_number": 2}, "HCl": {"spin": "singlet", "reacting_bonds": ["H–Cl 1.28 Å, order 0.99"], "dipole_D": 1.26, "symmetry_number": 1}}, "reaction_enthalpy_at_298_K_kJ_mol": {"ωB97M-V": 93.4, "PW6B95-D3(BJ)": 98.4, "PBE0-D3(BJ)": 93.5, "r²SCAN-D4": 100.7, "CCSD(T)": 97.5, "range": "7.3 kJ/mol, 8% of their mean size", "signs": "agree"}, "of_which_zero_point_kJ_mol": 3.9, "reaction_entropy_at_298_K_J_mol_K": 20.3, "ωB97M-V_reaction_free_energy_at_1_bar_kJ_mol": {"100 °C": 85.7, "200 °C": 83.8, "300 °C": 82.0, "400 °C": 80.3}, "paths": [{"whole_spin": "singlet", "tries": 192, "path": "The lowest found. A lower one may exist.", "stages": [{"saddle_between": "the reactants' complex and the products' complex, by descents in DFT", "imaginary_mode_cm-1": "1138i", "enthalpy_over_the_free_reactants_at_298_K_kJ_mol": {"ωB97M-V": 126.4, "PW6B95-D3(BJ)": 124.9, "PBE0-D3(BJ)": 111.2, "r²SCAN-D4": 109.3, "CCSD(T)": 128.8, "range": "19.5 kJ/mol, 16% of their mean size", "signs": "agree"}, "of_which_zero_point_kJ_mol": 5.7, "entropy_at_298_K_J_mol_K": -108.3, "parting": ["In–Cl 2.64 Å, order 0.47", "H–H 1.13 Å, order 0.32"], "forming": ["In–H 1.87 Å, order 0.56", "H–Cl 1.51 Å, order 0.52"], "other_bonds_between_the_two": ["In–H 2.09 Å, order 0.14"], "charge_on_the_first_reactants_atoms_e": 0.01, "structure_Å": "In 0.00 0.00 0.00; Cl 1.35 1.01 2.03; Cl -1.19 -1.77 0.88; H -0.57 1.22 -1.02; H 1.87 0.12 0.92; H 1.80 -0.49 -0.03"}], "lowest_complexes_found": [{"what": "the products' complex", "enthalpy_over_the_free_reactants_at_298_K_kJ_mol": {"ωB97M-V": 64.9, "PW6B95-D3(BJ)": 71.3, "PBE0-D3(BJ)": 63.4, "r²SCAN-D4": 67.6, "range": "7.9 kJ/mol, 12% of their mean size", "signs": "agree"}, "entropy_at_298_K_J_mol_K": -96.8, "parting": ["In–Cl 2.84 Å, order 0.27", "H–H 3.68 Å, order 0.00"], "forming": ["In–H 1.70 Å, order 0.95", "H–Cl 1.30 Å, order 0.90"], "charge_on_the_first_reactants_atoms_e": -0.01}]}], "rates": {"°C": [100, 200, 300, 400], "log10_rate_constant_cm3_per_molecule_and_s": {"ωB97M-V": [-29.4, -25.7, -23.2, -21.5], "PW6B95-D3(BJ)": [-29.2, -25.5, -23.1, -21.4], "PBE0-D3(BJ)": [-27.3, -24.0, -21.8, -20.3], "r²SCAN-D4": [-27.1, -23.8, -21.7, -20.2], "CCSD(T)": [-29.7, -25.9, -23.4, -21.7], "range": [2.6, 2.1, 1.7, 1.5]}, "ωB97M-V_log10_chance_per_collision": [-20.6, -16.9, -14.5, -12.8], "ωB97M-V_limited_at_300_°C_by": "a saddle", "ωB97M-V_tunnelling_factor_at_the_highest_saddle": [2.4, 1.7, 1.4, 1.3]}, "run_times": ["search over shapes, conformers and spins, with the learned potential OrbMol-v2, 4 runs (2 to 4 atoms): 9 to 15 s each on 4 vCPUs (AMD EPYC, Intel Xeon).", "ωB97X-D3(BJ) relaxations and vibrations, and single points in four functionals, in PySCF, 4 runs (2 to 4 atoms): 8 to 68 s each on 4 vCPUs (AMD EPYC, Intel Xeon).", "search for a reaction's path, with the learned potential OrbMol-v2, 2 runs (6 atoms): 82 s each on 16 vCPUs (AMD EPYC, Intel Xeon).", "ωB97X-D3(BJ) saddle search and vibrations, and single points in four functionals, in PySCF (6 atoms): 436 s on 4 vCPUs (Intel Xeon).", "ωB97X-D3(BJ) relaxation of a complex, its vibrations, and single points in four functionals, in PySCF (6 atoms): 124 s on 4 vCPUs (Intel Xeon).", "CCSD(T) in a triple-zeta basis, and MP2 in that and a quadruple-zeta one, in PySCF (6 atoms): 86 s on 8 vCPUs (AMD EPYC).", "CCSD(T) in a triple-zeta basis, and MP2 in that and a quadruple-zeta one, in PySCF, 4 runs (2 to 4 atoms): 4 to 58 s each on 4 vCPUs (AMD EPYC, Intel Xeon)."]}